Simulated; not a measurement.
{"property": "how strain changes a point defect's energies", "host": "rock-salt MgO", "formula": "MgO", "defect": "Hf on a site of Mg", "symbol": "Hf_Mg", "method": "Plane-wave PAW DFT, in a supercell of 160 sites with one k-point away from Γ, Gaussian smearing of 0.01 eV and no symmetry, at 0 K and without vibrations, dispersion or spin–orbit coupling. Each charge starts from its own lowest site, structure and spin, which a search of many sites, rebonded shapes and random moves had found in r²SCAN and HSE06, without strain. HSE06 relaxed the atoms to 0.005 eV/Å without strain, and to 0.01 at each strain of the series. DD-r²SCAN and r²SCAN each moved the atoms again, without strain. Each method has its own lattice and elastic constants, and its cutoff's middle is 510 eV in HSE06, 570 eV in DD-r²SCAN and 570 eV in r²SCAN. DD-r²SCAN is a dielectric-dependent global hybrid on r²SCAN, whose 33.3% of exact exchange is the inverse of r²SCAN's optical permittivity. G₀W₀ gives only the slope of the host's gap, on r²SCAN's orbitals and lattice and among 6×6×6 k-points. Each relaxed cell was searched for lower electronic states, with an open shell's net spin held. A strained one starts from the unstrained structure and magnetic order, so another form may come lower under strain. Dipoles come from the stress less the perfect supercell's, averaged over the defect's own symmetry. Charged formation energies have Kumagai and Oba's correction, with r²SCAN's static permittivity and its slope in the strain. Their dipoles take the band edge's own slope, in place of the program's estimated offset.", "known_error": "Against measurements, and as a share of their mean size, HSE06 missed the volumes of 12 dopants in Si, Ge, GaAs and diamond by 20% on average, the pressure shifts of 16 levels in Si, Ge, GaAs and InP by 19%, and the traceless dipoles of 6 defects in Si and diamond by 26%, with every clear sign right. Most of those levels' shifts are largely the band's own. No other host was checked, and so no oxide or nitride.", "definitions": "Strain and stress are positive in tension. The conventional cell's a lies along x and its b in the plane of x and y, and tensors are listed as xx, yy, zz, yz, xz and xy. The elastic dipole is minus the formation energy's slope in the strain, with the atoms' chemical potentials fixed. The relaxation volume is that energy's slope in the pressure, where 1 Å³ is 6.24 meV/GPa. It's the crystal's change of volume at a fixed number of sites. An atom's listed neighbours are only its nearest, and may leave out bonds that are over about a tenth longer. A charged defect's values depend on where its electrons go, and have the Fermi level tied to the valence band's top unless they name the conduction band. Where a strain splits either edge, dipoles and slopes take its mean, while the series takes the highest valence state and the lowest conduction one. Under biaxial strain the crystal is a film on the named plane with a free face, and under uniaxial stress a bar along the named direction with free sides, both by linear elasticity. Slopes are for the printed orientation under each equivalent plane or direction. The series takes at each sign the one that lowers the energy most, as if the defect could turn. Each charge is oriented and turned by itself, so the difference of two charges' printed slopes needn't be a level's.", "notes": ["All the methods share a supercell and k-point that needn't have the host's symmetry. Where an unpaired electron has nearly equal orbitals to choose from, that can pick one or turn the dipole."], "host_crystal": {"space_group": "Fm-3m", "a_b_c_Å": {"HSE06": [4.202, 4.202, 4.202], "DD-r²SCAN": [4.166, 4.166, 4.166], "r²SCAN": [4.204, 4.204, 4.204]}, "volume_per_atom_Å3": {"HSE06": 9.27, "DD-r²SCAN": 9.04, "r²SCAN": 9.29}, "bulk_modulus_GPa": {"HSE06": 167, "DD-r²SCAN": 181, "r²SCAN": 167}, "elastic_constants_in_HSE06_GPa": {"C11": 306, "C12": 97, "C44": 155}, "band_gap_eV": {"HSE06": 6.55, "DD-r²SCAN": 8.94, "r²SCAN": 5.69}, "gap_under_pressure_meV_per_GPa": {"HSE06": 64.5, "DD-r²SCAN": 64.7, "r²SCAN": 61.2, "G₀W₀": 73.0}, "dipole_to_add_per_unit_charge_for_the_conduction_band_in_HSE06_eV": [10.8, 10.8, 10.8, 0.0, 0.0, 0.0]}, "states": [{"charge": 2, "net_spin_μB": 0, "structure_in_HSE06": {"point_group_within_0.1_Å": "m-3m", "in_words": "One Hf has 6 O at 2.07 Å, and lies on a site of Mg, which in the perfect crystal has 6 neighbours at a mean 2.10 Å.", "nearest_atoms_Å": ["Hf 0.00 0.00 0.00", "O -2.07 0.00 0.00", "O 0.00 2.07 0.00", "O 0.00 0.00 -2.07", "O 0.00 0.00 2.07", "O 0.00 -2.07 0.00", "O 2.07 0.00 0.00"]}, "Bader_charges_and_volumes_in_HSE06": "Hf +2.67 e and 9.4 Å³; the perfect host's Mg +1.74 e and 4.5 Å³; the perfect host's O -1.74 e and 14.1 Å³", "elastic_dipole_eV": {"HSE06": [10.2, 10.2, 10.2, 0.0, 0.0, 0.0], "DD-r²SCAN": [11.0, 11.0, 11.0, 0.0, 0.0, 0.0], "r²SCAN": [10.3, 10.3, 10.3, 0.0, 0.0, 0.0]}, "relaxation_volume_Å3": {"HSE06": 9.8, "DD-r²SCAN": 9.7, "r²SCAN": 9.9}, "relaxation_volume_with_the_Fermi_level_at_the_conduction_band_Å3": {"HSE06": 30.4, "DD-r²SCAN": 30.5, "r²SCAN": 29.5}, "slopes_of_the_formation_energy": {"meV_per_%_of_biaxial_strain": {"(0 0 1), (0 1 0), (1 0 0)": {"HSE06": -138, "DD-r²SCAN": -154, "r²SCAN": -144}}, "meV_per_%_of_strain_under_uniaxial_stress": {"[1 1 0], [1 -1 0], [1 0 -1], [0 1 1], [1 0 1], [0 1 -1]": {"HSE06": -66, "DD-r²SCAN": -72, "r²SCAN": -68}}}}, {"charge": 1, "net_spin_μB": 1, "structure_in_HSE06": {"point_group_within_0.04_Å": "4/mmm", "in_words": "One Hf has 6 O at 2.09 to 2.18 Å and 4 Mg at 3.02 Å, and lies on a site of Mg, which in the perfect crystal has 6 neighbours at a mean 2.10 Å. The largest moments, in μB, are 0.65 on Hf.", "nearest_atoms_Å": ["Hf 0.00 0.00 0.00", "O 0.00 2.09 0.00", "O 0.00 -2.09 0.00", "O -2.18 0.00 0.00", "O 0.00 0.00 -2.18", "O 0.00 0.00 2.18", "O 2.18 0.00 0.00", "Mg -2.14 0.00 2.13", "Mg -2.13 0.00 -2.13", "Mg 2.13 0.00 2.13", "Mg 2.14 0.00 -2.13"]}, "Bader_charges_and_volumes_in_HSE06": "Hf +2.12 e and 11.3 Å³", "elastic_dipole_eV": {"HSE06": [9.9, 6.9, 9.9, 0.0, 0.0, 0.0], "DD-r²SCAN": [10.9, 7.7, 10.9, 0.0, 0.0, 0.0], "r²SCAN": [10.0, 7.0, 10.0, 0.0, 0.0, 0.0]}, "relaxation_volume_Å3": {"HSE06": 8.5, "DD-r²SCAN": 8.7, "r²SCAN": 8.6}, "relaxation_volume_with_the_Fermi_level_at_the_conduction_band_Å3": {"HSE06": 18.9, "DD-r²SCAN": 19.1, "r²SCAN": 18.5}, "slopes_of_the_formation_energy": {"meV_per_%_of_biaxial_strain": {"(0 0 1), (1 0 0)": {"HSE06": -105, "DD-r²SCAN": -121, "r²SCAN": -108}, "(0 1 0)": {"HSE06": -154, "DD-r²SCAN": -172, "r²SCAN": -158}}, "meV_per_%_of_strain_under_uniaxial_stress": {"[1 1 0], [1 -1 0], [0 1 1], [0 1 -1]": {"HSE06": -50, "DD-r²SCAN": -57, "r²SCAN": -51}, "[1 0 -1], [1 0 1]": {"HSE06": -73, "DD-r²SCAN": -80, "r²SCAN": -75}}}}, {"charge": 0, "net_spin_μB": 2, "structure_in_HSE06": {"point_group_within_0.04_Å": "2/m", "in_words": "One Hf has 6 O at 2.20 to 2.26 Å and 12 Mg at 2.96 to 3.03 Å, and lies on a site of Mg, which in the perfect crystal has 6 neighbours at a mean 2.10 Å. The largest moments, in μB, are 1.20 on Hf.", "nearest_atoms_Å": ["Hf 0.00 0.00 0.00", "O -0.07 0.00 -2.20", "O 0.07 0.00 2.20", "O 0.00 -2.20 0.00", "O 0.00 2.20 0.00", "O 2.26 0.00 0.07", "O -2.26 0.00 -0.07", "Mg -2.10 0.00 2.08", "Mg 2.10 0.00 -2.08", "Mg -2.13 2.11 0.00", "Mg 2.13 2.11 0.00", "Mg -2.13 -2.11 0.00", "Mg 2.13 -2.11 0.00", "Mg 0.00 2.13 2.13", "Mg 0.00 -2.13 -2.13", "Mg 0.00 2.13 -2.13", "Mg 0.00 -2.13 2.13", "Mg -2.15 0.00 -2.14", "Mg 2.15 0.00 2.14"]}, "Bader_charges_and_volumes_in_HSE06": "Hf +1.56 e and 13.4 Å³", "elastic_dipole_eV": {"HSE06": [11.6, 9.2, 9.4, 0.0, 3.0, 0.0], "DD-r²SCAN": [11.4, 10.0, 11.4, 0.0, 3.0, 0.0], "r²SCAN": [10.8, 9.9, 10.8, 0.0, 4.3, 0.0]}, "relaxation_volume_Å3": {"HSE06": 9.7, "DD-r²SCAN": 9.7, "r²SCAN": 10.1}, "slopes_of_the_formation_energy": {"meV_per_%_of_biaxial_strain": {"(0 0 1)": {"HSE06": -148, "DD-r²SCAN": -146, "r²SCAN": -141}, "(0 1 0)": {"HSE06": -152, "DD-r²SCAN": -167, "r²SCAN": -156}, "(1 0 0)": {"HSE06": -111, "DD-r²SCAN": -146, "r²SCAN": -141}}, "meV_per_%_of_strain_under_uniaxial_stress": {"[1 1 0], [1 -1 0]": {"HSE06": -71, "DD-r²SCAN": -68, "r²SCAN": -67}, "[1 0 -1]": {"HSE06": -41, "DD-r²SCAN": -46, "r²SCAN": -29}, "[0 1 1], [0 1 -1]": {"HSE06": -53, "DD-r²SCAN": -68, "r²SCAN": -67}, "[1 0 1]": {"HSE06": -104, "DD-r²SCAN": -111, "r²SCAN": -120}}}}], "levels": [{"transition": "(+2/+1)", "above_the_valence_band_eV": {"HSE06": 5.56, "DD-r²SCAN": 6.64, "r²SCAN": 4.8}, "growth_of_its_distance_from_the_valence_band_meV_per_GPa": {"HSE06": -8, "DD-r²SCAN": -6, "r²SCAN": -8}, "growth_of_its_distance_from_the_conduction_band_meV_per_GPa": {"HSE06": 72, "DD-r²SCAN": 71, "r²SCAN": 69}}, {"transition": "(+1/0)", "above_the_valence_band_eV": {"HSE06": 6.36, "DD-r²SCAN": 7.55, "r²SCAN": 5.52}, "growth_of_its_distance_from_the_valence_band_meV_per_GPa": {"HSE06": 7, "DD-r²SCAN": 6, "r²SCAN": 9}, "growth_of_its_distance_from_the_conduction_band_meV_per_GPa": {"HSE06": 58, "DD-r²SCAN": 59, "r²SCAN": 52}}], "agreement_of_the_methods": "Each of the defect's volumes and slopes has 3 methods. Of the 22 that aren't close to zero, they agree on every sign, and their range is a median 10% of the largest size. They agree on the order of the charges' volumes.", "series_in_HSE06": {"hydrostatic_pressure": {"volume_change_%": [-1.5, 0.0, 1.5], "pressure_GPa": [2.59, 0.0, -2.42], "band_gap_eV": [6.718, 6.554, 6.395], "charge_+2": {"change_in_formation_energy_meV": [155, 0, -148], "the_same_at_the_conduction_band_meV": [482, 0, -467], "mean_distance_from_Hf_to_its_6_nearest_O_Å": [2.066, 2.072, 2.077]}, "charge_+1": {"change_in_formation_energy_meV": [137, 0, -130], "the_same_at_the_conduction_band_meV": [300, 0, -289], "mean_distance_from_Hf_to_its_6_nearest_O_Å": [2.14, 2.148, 2.155]}, "charge_0": {"change_in_formation_energy_meV": [153, 0, -149], "mean_distance_from_Hf_to_its_6_nearest_O_Å": [2.21, 2.218, 2.226]}, "(+2/+1)_above_the_valence_band_eV": [5.545, 5.564, 5.582], "(+1/0)_above_the_valence_band_eV": [6.378, 6.362, 6.342]}, "biaxial_strain_on_(0 0 1)_unless_another_is_named": {"strain_%": [-2.0, -1.0, 0.0, 1.0, 2.0], "stress_GPa": [-7.76, -3.63, 0.0, 3.2, 6.02], "volume_change_per_unit_strain": 1.36, "band_gap_eV": [6.792, 6.671, 6.554, 6.392, 6.232], "rise_of_the_valence_top_beyond_its_mean_slope_meV": [51, 29, 0, 15, 28], "charge_+2": {"change_in_formation_energy_meV": [397, 200, 0, -104, -204], "the_same_at_the_conduction_band_meV": [872, 433, 0, -429, -848], "mean_distance_from_Hf_to_its_6_nearest_O_Å": [2.061, 2.067, 2.072, 2.077, 2.081]}, "charge_+1": {"plane": ["(0 0 1)", "(0 0 1)", null, "(0 1 0)", "(0 1 0)"], "change_in_formation_energy_meV": [296, 142, 0, -130, -248], "the_same_at_the_conduction_band_meV": [533, 259, 0, -292, -570], "mean_distance_from_Hf_to_its_6_nearest_O_Å": [2.135, 2.141, 2.148, 2.156, 2.164]}, "charge_0": {"plane": ["(1 0 0)", "(1 0 0)", null, "(0 1 0)", "(0 1 0)"], "change_in_formation_energy_meV": [244, 114, 0, -143, -269], "mean_distance_from_Hf_to_its_6_nearest_O_Å": [2.205, 2.213, 2.218, 2.227, 2.235]}, "(+2/+1)_above_the_valence_band_eV": [5.463, 5.506, 5.564, 5.538, 5.52], "(+1/0)_above_the_valence_band_eV": [6.31, 6.333, 6.362, 6.349, 6.34], "notes": ["At +2%, (+1/0) lies in the conduction band, so the charge 0 isn't stable in the gap there, though the supercell holds it."]}, "uniaxial_stress_along_[1 1 0]_unless_another_is_named": {"strain_%": [-1.0, 0.0, 1.0], "stress_GPa": [-3.36, 0.0, 3.15], "volume_change_per_unit_strain": 0.65, "band_gap_eV": [6.59, 6.554, 6.438], "rise_of_the_valence_top_beyond_its_mean_slope_meV": [33, 0, 45], "charge_+2": {"change_in_formation_energy_meV": [132, 0, 26], "the_same_at_the_conduction_band_meV": [203, 0, -206], "mean_distance_from_Hf_to_its_6_nearest_O_Å": [2.069, 2.072, 2.074]}, "charge_+1": {"direction": ["[1 1 0]", null, "[1 0 -1]"], "change_in_formation_energy_meV": [84, 0, -32], "the_same_at_the_conduction_band_meV": [120, 0, -149], "mean_distance_from_Hf_to_its_6_nearest_O_Å": [2.145, 2.148, 2.151]}, "charge_0": {"direction": ["[1 0 -1]", null, "[1 0 1]"], "change_in_formation_energy_meV": [36, 0, -109], "mean_distance_from_Hf_to_its_6_nearest_O_Å": [2.212, 2.218, 2.22]}, "(+2/+1)_above_the_valence_band_eV": [5.516, 5.564, 5.505], "(+1/0)_above_the_valence_band_eV": [6.313, 6.362, 6.285]}}, "run_times": ["HSE06 relaxation and search for lower states of the perfect supercell, in the DFT code (160 atoms): 27 s on one H100.", "HSE06 relaxation and search for lower states, in the DFT code, 3 runs (160 atoms): 1,205 to 2,718 s each on 16 vCPUs (Intel Xeon).", "HSE06 relaxations and searches for lower states under strain of the perfect supercell, in the DFT code (160 atoms): 40 s on one H100.", "HSE06 relaxations and searches for lower states under strain of the perfect supercell, in the DFT code, 6 runs (160 atoms): 38 to 85 s each on one H200.", "HSE06 relaxations and searches for lower states under strain, in the DFT code, 3 runs (160 atoms): 165 to 335 s each on one H100.", "DD-r²SCAN relaxation and search for lower states of the perfect supercell, in the DFT code (160 atoms): 33 s on one H200.", "DD-r²SCAN relaxation and search for lower states, in the DFT code, 3 runs (160 atoms): 46 to 93 s each on one H100.", "r²SCAN relaxation and search for lower states of the perfect supercell, in the DFT code (160 atoms): 104 s on 8 vCPUs (AMD EPYC).", "r²SCAN relaxation and search for lower states, in the DFT code, 3 runs (160 atoms): 181 to 882 s each on 8 vCPUs (Intel Xeon)."]}